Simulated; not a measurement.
{"formula": "Ra2CdRuO6", "space_group": "Fm-3m", "property": "magnetic ordering temperature, exchange couplings and magnons", "method": {"name": "r²SCAN linear response, with a classical Monte Carlo", "program": "The DFT code and UppASD 6.0.2"}, "notes": ["These values belong to the calculated collinear order, which may well not be the real one, and another order would have others.", "The spins are turned slightly, with all the electrons free to relax, and the energy is mapped on E = −Σ J e·e over pairs of unit vectors, so a positive J favours parallel spins.", "The model leaves out anisotropy, which can hold a collinear order against a small gain.", "The Curie–Weiss temperature is much rougher than an ordering temperature, and can have the wrong sign where couplings compete.", "A coupling's neighbours are the number of such pairs that an atom of its first site has, on average.", "The values leave out spin–orbit coupling.", "The remaining notes are on the crystal's structure and ground state.", "Nearly all the compounds of Ra from which the hull is built are copies of like elements' compounds, so a missing competing phase is likelier than usual.", "Without a U, r²SCAN can turn an insulating oxide or halide with moments into a metal.", "The magnetic orders were compared without spin–orbit coupling, which is strong on Ru, and can change which is lowest.", "r²SCAN can give a metal moments that are too large, or that the real one lacks, and can choose the wrong order."], "caution": "Some of these results are doubtful; see the notes after them.", "values": {"neel_temperature_K": null, "mean_field_temperature_K": null, "curie_weiss_temperature_K": 72, "model_keeps_the_order": false, "magnon_bandwidth_meV": null, "mean_spins_with_what_they_induce_μB": {"Ru": 1.95}, "chief_couplings": [{"pair": "Ru–Ru", "distance_Å": 5.93, "neighbours": 6, "spins": "parallel", "J_meV": 4.05}, {"pair": "Ru–Ru", "distance_Å": 5.95, "neighbours": 6, "spins": "opposed", "J_meV": -0.98}, {"pair": "Ru–Ru", "distance_Å": 8.4, "neighbours": 6, "spins": "opposed", "J_meV": 0.86}, {"pair": "Ru–Ru", "distance_Å": 10.28, "neighbours": 6, "spins": "parallel", "J_meV": -0.46}, {"pair": "Ru–Ru", "distance_Å": 10.28, "neighbours": 12, "spins": "opposed", "J_meV": -0.08}]}, "structure": {"cell": {"a": 8.399}, "sites": [["Ra", "8c", 0.25, 0.25, 0.25], ["Cd", "4a", 0, 0, 0], ["Ru", "4b", 0.5, 0.5, 0.5], ["O", "24e", 0.2708, 0, 0]], "relaxed_in": "r²SCAN", "starting_structure": "a guess, made by putting other elements into another crystal's structure, with its cell estimated from like compounds, by learned potentials and a fit to DFT's volumes"}, "ground_state": {"method": "r²SCAN", "program": "dft", "energy_above_hull_meV_per_atom": 0, "magnetic_order": "antiferromagnetic", "kind_of_order_is_decided_in_this_method": false}, "notes_on_the_results": {"notes": ["With all its spins parallel, the crystal lies 3.7 meV per spin above this order in r²SCAN, which is far more than in the model. So its spins don't follow the model, and none of these values can be relied on.", "An oxide or a halide without a gap is often a false metal, whose couplings can be far from the real crystal's.", "In this calculation it is a metal.", "All of one atom's couplings add up to: Ru +23.4 meV. In such a sum each counts as positive where it favours this order. The model fades them out between 12 and 24 Å, and each sum is of the faded ones, though the chief couplings are given whole. Pairs that the crystal's symmetry relates have different couplings in this order, which no Heisenberg model on a rigid lattice would give. The couplings are therefore averaged, and then add up to: Ru −5.04 meV. In the model, parallel spins lie 12 meV per spin below this order, with the structure held.", "Cooled in UppASD, the model ends in another collinear order, 12 meV per spin below this order. In that state the Ru–Ru pairs at 5.95 Å that are opposed in this order have a mean cosine of +1.00, and the Ru–Ru pairs at 8.40 Å that are opposed in this order have a mean cosine of +1.00. That is for the averaged couplings. With those that were calculated, a small turn lowers this order's energy.", "In a classical Monte Carlo (UppASD) the cooled state orders at 54 K, against 72 K in mean field. Since that state isn't the collinear order that was calculated, neither of its temperatures is given as a value. Couplings from small turns may not hold so far from the calculated order, so they suggest only that turning some spins would lower it.", "The response is on a k-mesh of 300 points, with a smearing of 0.1 eV.", "A metal's distant couplings converge slowly. In our test on 142 metals of up to 16 atoms, by the force theorem, a k-mesh 1.5 times as fine, with the couplings faded out by 36 Å, changed the mean-field temperature by a median 1%. It changed those stiffnesses and magnon speeds that we would give as values by a median 3%, and one in ten by over 14%, and it reversed the order's stability against small turns in 9 of the metals.", "The remaining notes are on the crystal's structure and ground state.", "The crystal's relaxation began in space group C2/m with 10 atoms in the primitive cell, and ended within 0.03 Å of the higher symmetry of space group Fm-3m.", "The magnetic order is undecided, since the lowest states are too close to rank with confidence."]}, "run_times": {"this_property": ["r²SCAN single point (20 atoms, 64 k-points, spin-polarised, light settings): 23 s on 16 vCPUs (Intel Xeon).", "r²SCAN single point with exchange couplings (20 atoms, 300 k-points, spin-polarised): 5.7 min on 16 vCPUs (Intel Xeon).", "UppASD, classical Heisenberg Monte Carlo temperature scan with the model's ground state (2 spins and 380 couplings per cell, supercells of some thousands of spins): 3.2 min on 2 vCPUs (AMD EPYC).", "Together these used 1.7 vCPU-hours."]}}